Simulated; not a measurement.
{"material": "amorphous Si₉₃La₇ oxynitride with 15% N", "family": "silicate, aluminate and oxynitride glasses", "design": {"Al": 0, "Mg": 0, "Sr": 0, "La": 7, "Y": 0, "Sc": 0, "Ta": 0, "Ti": 0, "nitrogen": 15}, "nominal_atomic_percent": {"Si": 32.89, "La": 2.48, "O": 54.94, "N": 9.7}, "method": "One small cell of this glass, which a learned potential quenched from the melt. r²SCAN in the DFT code relaxed the atoms without spin, in a cell whose volume the potential had set, and HSE06 was run on the result. A gap lies between a cell's highest filled and lowest empty levels at Γ, so tail and defect states count. The formation energy is from the elements' crystals and O₂ and N₂ molecules, with no correction. The quench is many orders of magnitude faster than any real melt's, and the glass has no hydrogen or pores, so a deposited film may be denser or lighter. This composition may crystallise, unmix or lose nitrogen when it is really melted.", "check_against_measurements": "None of these values has been checked against measurements.", "atoms_in_the_cell": {"La": 2, "N": 8, "O": 45, "Si": 27}, "shows_crystalline_order": false, "formation_energy_ev_per_atom": -2.603, "r2scan_gap_ev": 3.808, "hse06_gap_ev": 4.766, "relaxation": {"converged": true, "steps": 7, "energy_change_ev": -0.152, "largest_force_left_ev_per_angstrom": 0.053}, "structure_from_the_learned_potential": {"cubic_cell_side_angstrom": 10.517, "positions_angstrom": {"La": [[7.208, 5.68, 7.913], [4.373, 8.119, 10.22]], "N": [[6.501, 8.037, 0.922], [3.654, 0.532, 5.882], [9.287, 4.095, 2.969], [8.426, 7.015, 9.589], [9.665, 6.903, 3.486], [8.291, 7.869, 5.851], [5.95, 5.785, 10.201], [4.898, 3.722, 4.856]], "O": [[1.32, 0.581, 1.97], [0.883, 6.582, 9.791], [6.531, 3.865, 7.036], [3.248, 5.921, 0.476], [9.985, 9.111, 7.471], [9.23, 0.479, 5.747], [3.598, 2.765, 2.424], [3.684, 7.764, 8.084], [1.322, 0.917, 7.256], [1.441, 4.091, 0.187], [4.528, 3.5, 0.102], [7.428, 9.751, 7.412], [1.196, 1.152, 4.714], [9.745, 2.634, 0.751], [2.887, 9.849, 3.683], [8.289, 5.415, 5.165], [2.965, 1.416, 0.164], [2.868, 4.73, 4.104], [5.304, 1.123, 1.201], [9.9, 3.089, 5.418], [9.624, 4.672, 9.522], [9.683, 1.493, 3.304], [2.71, 9.28, 0.586], [7.455, 3.053, 4.64], [5.836, 7.422, 6.74], [3.686, 7.856, 5.303], [4.632, 8.166, 2.812], [0.29, 9.399, 3.695], [0.545, 7.597, 5.59], [6.943, 7.374, 3.633], [1.998, 7.451, 3.361], [6.117, 1.509, 6.203], [0.864, 0.182, 9.85], [2.536, 3.101, 6.254], [7.532, 1.948, 2.079], [5.456, 1.134, 3.792], [6.835, 9.902, 2.662], [8.257, 5.894, 1.425], [9.358, 0.883, 8.35], [0.575, 5.878, 1.685], [4.945, 4.964, 2.247], [0.558, 2.648, 8.911], [5.932, 9.56, 5.29], [9.915, 6.413, 7.58], [3.753, 5.57, 6.594]], "Si": [[3.347, 8.287, 3.792], [0.447, 1.093, 8.604], [7.324, 6.708, 0.328], [6.256, 8.376, 2.517], [6.332, 0.907, 2.461], [1.971, 0.172, 0.515], [6.221, 3.038, 5.705], [10.044, 1.554, 4.871], [5.176, 0.525, 5.307], [6.832, 8.71, 6.296], [2.383, 1.453, 6.151], [4.149, 4.016, 3.319], [4.753, 5.03, 0.6], [4.102, 2.196, 0.972], [8.251, 6.914, 4.435], [3.448, 4.302, 5.606], [1.599, 5.668, 0.442], [1.45, 10.503, 3.444], [9.855, 7.748, 6.643], [8.766, 3.967, 4.587], [4.129, 7.182, 6.68], [0.521, 7.796, 3.972], [9.879, 6.289, 9.234], [9.038, 2.545, 2.214], [8.938, 10.351, 7.227], [0.038, 3.49, 10.151], [9.597, 5.661, 2.303]]}}, "structure_relaxed_by_dft": {"cubic_cell_side_angstrom": 10.517, "positions_angstrom": {"La": [[7.058, 5.642, 7.988], [4.343, 8.17, 10.241]], "N": [[6.456, 8.023, 0.929], [3.691, 0.561, 5.896], [9.285, 4.102, 2.942], [8.369, 6.995, 9.557], [9.677, 6.909, 3.467], [8.328, 7.899, 5.808], [5.942, 5.763, 10.221], [4.908, 3.675, 4.875]], "O": [[1.29, 0.613, 1.985], [0.866, 6.582, 9.771], [6.621, 3.818, 6.998], [3.232, 5.926, 0.478], [9.998, 9.116, 7.453], [9.225, 0.514, 5.765], [3.624, 2.73, 2.454], [3.699, 7.76, 8.086], [1.336, 0.924, 7.269], [1.45, 4.087, 0.166], [4.501, 3.486, 0.12], [7.431, 9.732, 7.396], [1.178, 1.161, 4.725], [9.761, 2.623, 0.755], [2.872, 9.871, 3.665], [8.265, 5.42, 5.124], [2.95, 1.402, 0.176], [2.881, 4.708, 4.13], [5.292, 1.088, 1.195], [9.9, 3.117, 5.408], [9.619, 4.677, 9.573], [9.641, 1.506, 3.315], [2.67, 9.288, 0.648], [7.479, 3.031, 4.59], [5.855, 7.443, 6.738], [3.679, 7.875, 5.311], [4.635, 8.227, 2.83], [0.292, 9.39, 3.717], [0.547, 7.57, 5.591], [6.944, 7.368, 3.621], [2.015, 7.46, 3.383], [6.177, 1.476, 6.189], [0.856, 0.175, 9.859], [2.548, 3.117, 6.285], [7.518, 1.964, 2.039], [5.477, 1.142, 3.776], [6.87, 9.904, 2.654], [8.262, 5.917, 1.422], [9.358, 0.864, 8.351], [0.572, 5.868, 1.654], [4.92, 4.954, 2.256], [0.529, 2.641, 8.908], [5.946, 9.561, 5.268], [9.907, 6.41, 7.583], [3.826, 5.573, 6.585]], "Si": [[3.349, 8.324, 3.802], [0.437, 1.086, 8.604], [7.303, 6.717, 0.334], [6.263, 8.39, 2.517], [6.342, 0.895, 2.439], [1.946, 0.174, 0.542], [6.269, 3.003, 5.68], [10.035, 1.581, 4.878], [5.205, 0.535, 5.291], [6.854, 8.701, 6.265], [2.417, 1.467, 6.18], [4.158, 3.992, 3.34], [4.738, 5.017, 0.61], [4.095, 2.174, 0.987], [8.26, 6.922, 4.421], [3.48, 4.294, 5.621], [1.595, 5.672, 0.407], [1.426, 10.516, 3.456], [9.859, 7.736, 6.647], [8.766, 3.98, 4.561], [4.148, 7.195, 6.686], [0.534, 7.789, 3.977], [9.841, 6.292, 9.236], [9.025, 2.55, 2.202], [8.934, 10.336, 7.226], [0.041, 3.487, 10.151], [9.603, 5.676, 2.276]]}}, "run_times": ["a learned potential's quench at 7 K/ps in LAMMPS, 4 melts to a run, 4 runs (399 to 401 atoms): 4,479 to 5,190 s each on 4 vCPUs (AMD EPYC).", "a learned potential's quench of 6 small cells in LAMMPS (82 atoms): 293 s on 4 vCPUs (AMD EPYC).", "r²SCAN relaxation, 6 runs (82 atoms): 22 to 49 s each on 16 vCPUs (AMD EPYC, Intel Xeon).", "r²SCAN single point, 6 runs (82 atoms): 5 to 18 s each on 16 vCPUs (AMD EPYC, Intel Xeon).", "HSE06 single point, 6 runs (82 atoms): 12 to 20 s each on 16 vCPUs (AMD EPYC, Intel Xeon)."]}